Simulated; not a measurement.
{"material": "I4₁/amd TiO₂(101) on F-43m InAs(110)", "family": "junctions of semiconductors and insulators", "design": {"substrate": "InAs", "film": "TiO2 I4_1/amd", "fit": 1}, "method": "One abrupt interface between two stoichiometric slabs in vacuum, at 0 K, with the film strained to the substrate. Indices are on the axes of each space group's standard setting. Each crystal was relaxed beforehand in r²SCAN+rVV10 in VASP. The learned potential PET-MAD ranked its faces and endings, and with D3 chose the arrangement, and but for magnetic metals and some other magnets set the film's thinning and inner displacements and each slab's far face, which DFT holds as they are. r²SCAN+rVV10 in our DFT code (PAW, 480 eV, dipole correction) relaxed up to 6 Å on each side of the interface, and the same atoms of each slab alone, for up to three pairs of endings. The values are those of the pair with the highest work of separation less the cost of its two cuts, which is the potential's less what the bare slabs gain in DFT. Band edges are those of the unstrained bulk crystals in HSE06, plus any spin–orbit shift from r²SCAN in VASP, lined up by the atoms' potentials in each slab's middle, and followed to the interface along any field there.", "check_against_measurements": {"summary": "The valence offsets were compared with published measurements on 103 pairs, whatever face was measured, and the conduction offsets on 40, many of them derived from measured gaps. They were 0.91 and 0.93 eV off (root mean square). Half of the valence offsets were within 0.38 eV, but 19 missed by over 1 eV, and the worst by 3.9 eV. Sorted afterwards, those with a face that is said to be made neutral by a partly filled plane, or with a warning of a field, did no better than predicting no change, and those with a gap of over 6 eV were about 1.2 eV off. The work and the dipole are unchecked. About a fifth of the library was added after this comparison: most of its magnets, ordered alloys and semimetals, every crystal of over 24 atoms, and those with Pr, Nd or a noble gas.", "properties": {"valence offset": {"bar": "missed, with a mean error in a change of 0.92 eV, against a bar of 0.35 and 1.76 for predicting no change", "least_change_taken_as_resolved": "0.95 eV"}, "conduction offset": {"bar": "missed, with a mean error in a change of 0.70 eV, against a bar of 0.35 and 1.42 for predicting no change", "least_change_taken_as_resolved": "0.95 eV"}}}, "known_limit": "Our DFT code often warns that a k-mesh, which is shifted off Γ, lacks the crystal's symmetry. For 107 bulk crystals with that warning, the HSE06 gaps were within 0.1 eV of VASP's. Its effect on the slabs is untested.", "warnings": ["Nothing tests how far the two crystals would react in time, or whether this interface could be grown. Other faces, endings or oxygen contents can give very different values."], "caution": "Some of these results are doubtful; see the notes after them.", "substrate": {"formula": "InAs", "space_group": "F-43m", "lattice_lengths_A": [6.088, 6.088, 6.088], "face": "(110)", "cells_in_the_ending": 1, "outer_planes_before_relaxing": "InAs, InAs at 2.2 Å", "on_the_relaxed_bare_face": "each element's outermost atom lies at a depth of 0.0 Å for As and 0.7 Å for In", "hse06_gap_eV": 0.29, "r2scan_rvv10_gap_without_spin_orbit_coupling_eV": 0.12, "spin_orbit_coupling_included": true, "bare_ionisation_energy_eV": 5.13, "bare_electron_affinity_eV": 4.84}, "film": {"formula": "TiO2", "space_group": "I4_1/amd", "lattice_lengths_A": [3.785, 3.785, 9.516], "face": "(101)", "cells_in_the_ending": 1, "outer_planes_before_relaxing": "O, TiO at 0.8 Å, TiO at 1.5 Å, O at 2.3 Å", "on_the_relaxed_bare_face": "each element's outermost atom lies at a depth of 0.0 Å for O and 0.8 Å for Ti", "note": "The lattice lengths are the unstrained crystal's, and the bare levels the strained film's.", "hse06_gap_eV": 3.59, "r2scan_rvv10_gap_without_spin_orbit_coupling_eV": 2.48, "spin_orbit_coupling_included": false, "bare_ionisation_energy_eV": 8.58, "bare_electron_affinity_eV": 4.99}, "fit": "4 cells of TiO₂(101) on 3 of InAs(110), with [010] along [1-1-2], in 78.6 Å² and 210 atoms; the film is strained by +2.9% and −1.5% in the plane and −0.5% along its normal", "values": {"valence_offset_eV": -3.04, "conduction_offset_eV": 0.26, "work_of_separation_J_per_m2": 0.21, "shortest_distance_across_A": 1.85, "interface_dipole_eV": 0.41, "alignment": "straddling (type I), with the lower conduction edge in InAs and the higher valence edge in InAs"}, "standard_errors": {}, "definitions": {"valence_offset_eV": "The film's valence edge less the substrate's.", "conduction_offset_eV": "The film's conduction edge less the substrate's.", "work_of_separation_J_per_m2": "The energy to part the interface into two relaxed slabs, with the film still strained.", "shortest_distance_across_A": "The shortest distance between an atom of the substrate and one of the film.", "interface_dipole_eV": "How far joining raises the film's levels against the substrate's, from where a common vacuum level puts them."}, "search": ["the learned potential PET-MAD, with D3's dispersion, relaxed 32 placings, and has a work of separation of 0.36 J/m² for this one", "InAs ends, before relaxing and in one cell of its face, in InAs, InAs at 2.2 Å", "TiO₂ ends, before relaxing and in one cell of its face, in O, TiO at 0.8 Å, TiO at 1.5 Å, O at 2.3 Å"], "other_endings": [], "bonding": "shortest distance across 1.85 Å (O–As, the film's atom first); contacts within 1.17 times their covalent radii and 0.7 Å of both atoms' shortest: O–As 1.3 per nm² at 1.85 Å, O–In 2.5 per nm² at 2.21–2.22 Å, Ti–As 2.5 per nm² at 2.64–2.83 Å, Ti–In 1.3 per nm² at 2.90 Å", "structure": {"cell_A": [[4.305, 6.088, 0.0], [-8.609, 6.088, 0.0], [0.0, 0.0, 57.6]], "symbols": "In As In As In As In As In As In As In As In As In As In As In As In As In As In As In As In As In As In As In As In As In As In As In As In As In As In As In As In As In As In As In As In As In As O Ti O O Ti O O Ti O O Ti O O Ti O O Ti O O Ti O O Ti O O Ti O O Ti O O Ti O O Ti O O Ti O O Ti O O Ti O O Ti O O Ti O O Ti O O Ti O O Ti O O Ti O O Ti O O Ti O O Ti O O Ti O O Ti O O Ti O O Ti O O Ti O O Ti O O Ti O O Ti O O Ti O O Ti O O Ti O O Ti O O Ti O O Ti O O Ti O O Ti O O Ti O O Ti O O Ti O O Ti O O Ti O O Ti O O Ti O O Ti O", "substrate_atoms": 66, "positions_from_the_learned_potential_A": [[-4.3, 6.52, 7.84], [-2.15, 7.81, 7.11], [-2.14, 9.12, 9.42], [-4.3, 10.64, 9.54], [-4.3, 6.11, 11.69], [-2.15, 7.64, 11.63], [-2.15, 9.13, 13.81], [-4.3, 10.65, 13.81], [-4.3, 6.09, 15.96], [-2.15, 7.61, 15.96], [-2.15, 9.13, 18.12], [-4.3, 4.57, 18.12], [-4.3, 6.09, 20.27], [-2.15, 7.61, 20.27], [-2.15, 9.13, 22.42], [-4.3, 10.65, 22.42], [-4.34, 6.14, 24.51], [-2.18, 7.63, 24.66], [-2.27, 9.18, 26.83], [-4.36, 10.77, 26.9], [-4.4, 5.76, 28.76], [-2.2, 7.29, 28.86], [0.0, 0.43, 7.84], [-6.45, 7.81, 7.11], [-6.45, 9.12, 9.42], [0.01, 4.55, 9.54], [0.0, 0.02, 11.69], [-6.45, 7.64, 11.63], [-6.46, 9.13, 13.81], [0.0, 4.57, 13.81], [-4.3, 12.18, 15.96], [-6.46, 7.61, 15.96], [2.15, 3.04, 18.12], [-4.3, 10.65, 18.12], [0.0, 0.0, 20.27], [-6.46, 7.61, 20.27], [2.15, 3.04, 22.42], [0.0, 4.57, 22.42], [-4.27, 12.13, 24.6], [-6.47, 7.63, 24.59], [-6.32, 9.06, 26.78], [0.11, 4.47, 26.6], [-0.16, 0.56, 28.73], [-6.29, 7.53, 28.92], [0.0, 6.52, 7.84], [-2.15, 1.72, 7.11], [-2.14, 3.03, 9.42], [-4.3, 4.55, 9.54], [0.0, 6.11, 11.69], [-2.15, 1.55, 11.63], [-2.15, 3.04, 13.81], [-4.3, 4.57, 13.81], [-0.0, 6.09, 15.96], [2.15, 7.61, 15.96], [-2.15, 3.04, 18.12], [-0.0, 4.57, 18.12], [0.0, 6.09, 20.27], [2.15, 7.61, 20.27], [-2.15, 3.04, 22.42], [-4.3, 4.57, 22.42], [-0.0, 6.13, 24.5], [2.2, 7.57, 24.51], [-2.15, 3.1, 26.54], [-4.35, 4.47, 26.55], [0.25, 6.39, 28.27], [-2.27, 2.07, 28.9], [-1.35, 2.5, 50.49], [-2.66, 3.42, 49.63], [0.12, 8.31, 49.87], [-4.3, 4.58, 49.12], [-1.43, 9.4, 49.09], [-1.87, 2.87, 48.14], [-1.12, 9.18, 47.06], [-1.48, 2.59, 46.24], [1.38, 7.42, 46.08], [-3.07, 3.71, 45.63], [-0.18, 8.52, 45.45], [-0.6, 1.98, 44.71], [0.08, 8.32, 43.55], [-1.41, 9.39, 42.8], [2.56, 6.58, 42.63], [-1.89, 2.88, 42.13], [1.0, 7.69, 41.95], [-0.5, 8.76, 41.21], [1.26, 7.49, 40.05], [-0.24, 8.56, 39.3], [-3.8, 4.23, 39.13], [-0.72, 2.05, 38.63], [2.17, 6.85, 38.45], [0.68, 7.93, 37.71], [2.44, 6.65, 36.55], [0.94, 7.73, 35.8], [-2.61, 3.38, 35.6], [-0.61, 8.82, 35.12], [-4.18, 4.51, 35.02], [1.9, 7.07, 34.19], [-3.76, 4.28, 33.05], [2.21, 6.86, 32.31], [-1.36, 2.49, 32.1], [0.62, 7.95, 31.65], [-2.97, 3.65, 31.53], [-4.29, 4.63, 30.62], [-4.58, 7.06, 50.49], [-5.89, 7.99, 49.63], [-7.42, 6.79, 49.87], [1.08, 3.06, 49.12], [-0.36, 1.79, 49.09], [-5.1, 7.43, 48.14], [-0.05, 1.57, 47.06], [-4.71, 7.16, 46.24], [-6.15, 5.89, 46.08], [-6.3, 8.28, 45.63], [-7.71, 7.0, 45.45], [-3.83, 6.55, 44.71], [-7.45, 6.8, 43.55], [-0.34, 1.78, 42.8], [-4.98, 5.06, 42.63], [-5.12, 7.45, 42.13], [-6.54, 6.16, 41.95], [0.58, 1.15, 41.21], [-6.27, 5.96, 40.05], [-7.77, 7.04, 39.3], [1.58, 2.71, 39.13], [-3.95, 6.62, 38.63], [-5.36, 5.33, 38.45], [-6.86, 6.4, 37.71], [-5.1, 5.13, 36.55], [-6.59, 6.2, 35.8], [-5.81, 7.93, 35.57], [0.47, 1.21, 35.19], [1.18, 3.0, 35.0], [-5.61, 5.53, 34.16], [1.53, 2.72, 33.1], [-5.3, 5.33, 32.26], [-4.51, 7.03, 31.96], [-6.87, 6.41, 31.71], [-6.25, 8.26, 31.49], [1.02, 3.23, 30.77], [0.81, 5.54, 50.49], [-0.51, 6.47, 49.63], [-2.04, 5.26, 49.87], [-2.15, 7.63, 49.12], [-3.59, 6.36, 49.09], [0.28, 5.91, 48.14], [-3.28, 6.14, 47.06], [0.67, 5.64, 46.24], [-0.77, 4.37, 46.08], [-0.92, 6.76, 45.63], [-2.33, 5.47, 45.45], [1.55, 5.02, 44.71], [-2.07, 5.27, 43.55], [-3.57, 6.35, 42.8], [0.4, 3.54, 42.63], [0.26, 5.92, 42.13], [-1.15, 4.64, 41.95], [-2.65, 5.71, 41.21], [-0.89, 4.44, 40.05], [-2.39, 5.51, 39.3], [-1.65, 7.27, 39.13], [1.44, 5.09, 38.63], [0.02, 3.81, 38.45], [-1.47, 4.88, 37.71], [0.28, 3.61, 36.55], [-1.21, 4.68, 35.8], [-0.46, 6.45, 35.61], [-2.78, 5.78, 35.18], [-2.03, 7.54, 35.06], [-0.27, 4.04, 34.21], [-1.73, 7.22, 33.12], [0.07, 3.78, 32.22], [0.81, 5.58, 32.12], [-1.47, 4.88, 31.39], [-0.8, 6.67, 31.71], [-2.05, 7.69, 30.66], [-2.42, 10.11, 50.49], [-3.74, 11.03, 49.63], [-5.26, 9.83, 49.87], [3.23, 6.11, 49.12], [1.8, 4.84, 49.09], [-2.95, 10.48, 48.14], [2.1, 4.62, 47.06], [-2.56, 10.2, 46.24], [-4.0, 8.94, 46.08], [-4.15, 11.32, 45.63], [-5.56, 10.04, 45.45], [-1.67, 9.59, 44.71], [-5.3, 9.84, 43.55], [1.81, 4.82, 42.8], [-2.83, 8.11, 42.63], [-2.97, 10.49, 42.13], [-4.38, 9.21, 41.95], [2.73, 4.19, 41.21], [-4.12, 9.01, 40.05], [-5.62, 10.08, 39.3], [3.73, 5.75, 39.13], [-1.79, 9.66, 38.63], [-3.21, 8.38, 38.45], [-4.7, 9.45, 37.71], [-2.94, 8.18, 36.55], [-4.44, 9.25, 35.8], [-3.66, 10.98, 35.58], [2.61, 4.25, 35.21], [3.36, 6.02, 35.09], [-3.49, 8.58, 34.15], [3.65, 5.74, 33.19], [-3.22, 8.37, 32.29], [-2.36, 10.07, 32.06], [-4.71, 9.43, 31.57], [-4.02, 11.24, 31.79], [3.42, 6.01, 30.73]], "relaxed_positions_A": [[-4.3, 6.52, 7.84], [-2.15, 7.81, 7.11], [-2.14, 9.12, 9.42], [-4.3, 10.64, 9.54], [-4.3, 6.11, 11.69], [-2.15, 7.64, 11.63], [-2.15, 9.13, 13.81], [-4.3, 10.65, 13.81], [-4.3, 6.09, 15.96], [-2.15, 7.61, 15.96], [-2.15, 9.13, 18.12], [-4.3, 4.57, 18.12], [-4.3, 6.09, 20.27], [-2.15, 7.61, 20.27], [-2.15, 9.13, 22.42], [-4.3, 10.65, 22.42], [-4.36, 6.13, 24.52], [-2.2, 7.63, 24.66], [-2.34, 9.16, 26.87], [-4.41, 10.8, 26.89], [-4.36, 5.7, 28.68], [-2.19, 7.2, 28.75], [0.0, 0.43, 7.84], [-6.45, 7.81, 7.11], [-6.45, 9.12, 9.42], [0.01, 4.55, 9.54], [0.0, 0.02, 11.69], [-6.45, 7.64, 11.63], [-6.46, 9.13, 13.81], [0.0, 4.57, 13.81], [-4.3, 12.18, 15.96], [-6.46, 7.61, 15.96], [2.15, 3.04, 18.12], [-4.3, 10.65, 18.12], [0.0, 0.0, 20.27], [-6.46, 7.61, 20.27], [2.15, 3.04, 22.42], [0.0, 4.57, 22.42], [-4.29, 12.13, 24.6], [-6.48, 7.63, 24.57], [-6.4, 9.09, 26.77], [0.1, 4.58, 26.66], [-0.24, 0.62, 28.72], [-6.32, 7.39, 28.81], [0.0, 6.52, 7.84], [-2.15, 1.72, 7.11], [-2.14, 3.03, 9.42], [-4.3, 4.55, 9.54], [0.0, 6.11, 11.69], [-2.15, 1.55, 11.63], [-2.15, 3.04, 13.81], [-4.3, 4.57, 13.81], [0.0, 6.09, 15.96], [2.15, 7.61, 15.96], [-2.15, 3.04, 18.12], [0.0, 4.57, 18.12], [0.0, 6.09, 20.27], [2.15, 7.61, 20.27], [-2.15, 3.04, 22.42], [-4.3, 4.57, 22.42], [0.0, 6.13, 24.55], [2.19, 7.58, 24.5], [-2.1, 3.14, 26.52], [-4.39, 4.38, 26.47], [0.29, 6.09, 28.81], [-2.33, 2.11, 28.84], [-1.22, 2.22, 50.38], [-2.53, 3.14, 49.52], [0.25, 8.03, 49.76], [-4.17, 4.3, 49.02], [-1.3, 9.12, 48.99], [-1.74, 2.59, 48.03], [-0.99, 8.9, 46.95], [-1.35, 2.31, 46.13], [1.51, 7.14, 45.98], [-2.94, 3.43, 45.52], [-0.05, 8.24, 45.34], [-0.47, 1.7, 44.6], [0.21, 8.04, 43.44], [-1.28, 9.11, 42.69], [2.68, 6.3, 42.52], [-1.76, 2.6, 42.02], [1.13, 7.41, 41.85], [-0.37, 8.48, 41.1], [1.39, 7.21, 39.94], [-0.11, 8.28, 39.19], [-3.67, 3.95, 39.02], [-0.59, 1.77, 38.52], [2.3, 6.58, 38.35], [0.81, 7.65, 37.6], [2.57, 6.37, 36.44], [1.07, 7.45, 35.69], [-2.5, 3.12, 35.52], [-0.49, 8.55, 35.0], [-4.06, 4.23, 34.84], [2.04, 6.81, 34.11], [-3.74, 4.02, 32.91], [2.3, 6.63, 32.21], [-1.26, 2.24, 32.03], [0.75, 7.69, 31.57], [-2.89, 3.38, 31.31], [-4.24, 4.46, 30.51], [-4.45, 6.78, 50.38], [-5.76, 7.71, 49.52], [-7.29, 6.51, 49.76], [1.21, 2.78, 49.02], [-0.23, 1.51, 48.99], [-4.97, 7.15, 48.03], [0.08, 1.3, 46.95], [-4.58, 6.88, 46.13], [-6.02, 5.61, 45.98], [-6.17, 8.0, 45.52], [-7.58, 6.72, 45.34], [-3.7, 6.27, 44.6], [-7.32, 6.52, 43.44], [-0.21, 1.5, 42.69], [-4.85, 4.78, 42.52], [-4.99, 7.17, 42.02], [-6.41, 5.88, 41.85], [0.71, 0.87, 41.1], [-6.14, 5.68, 39.94], [-7.64, 6.76, 39.19], [1.71, 2.43, 39.02], [-3.82, 6.34, 38.52], [-5.23, 5.05, 38.35], [-6.73, 6.13, 37.6], [-4.97, 4.85, 36.44], [-6.47, 5.92, 35.69], [-5.71, 7.67, 35.53], [0.59, 0.93, 35.08], [1.32, 2.7, 34.87], [-5.52, 5.29, 34.07], [1.61, 2.41, 33.0], [-5.22, 5.09, 32.14], [-4.48, 6.84, 31.9], [-6.79, 6.16, 31.48], [-6.13, 8.06, 31.36], [1.12, 3.07, 30.71], [0.93, 5.26, 50.38], [-0.38, 6.19, 49.52], [-1.91, 4.98, 49.76], [-2.02, 7.35, 49.02], [-3.46, 6.08, 48.99], [0.41, 5.63, 48.03], [-3.15, 5.86, 46.95], [0.8, 5.36, 46.13], [-0.64, 4.09, 45.98], [-0.79, 6.48, 45.52], [-2.2, 5.19, 45.34], [1.68, 4.74, 44.6], [-1.94, 4.99, 43.44], [-3.44, 6.07, 42.69], [0.53, 3.26, 42.52], [0.39, 5.65, 42.02], [-1.03, 4.36, 41.85], [-2.52, 5.43, 41.1], [-0.76, 4.16, 39.94], [-2.26, 5.23, 39.19], [-1.52, 7.0, 39.02], [1.56, 4.81, 38.52], [0.15, 3.53, 38.35], [-1.34, 4.6, 37.6], [0.41, 3.33, 36.44], [-1.08, 4.4, 35.69], [-0.34, 6.18, 35.51], [-2.64, 5.51, 35.02], [-1.92, 7.28, 34.86], [-0.16, 3.75, 34.13], [-1.67, 7.06, 32.96], [0.14, 3.51, 32.15], [0.87, 5.32, 32.15], [-1.4, 4.6, 31.33], [-0.63, 6.32, 31.54], [-2.05, 7.51, 30.57], [-2.29, 9.83, 50.38], [-3.61, 10.75, 49.52], [-5.13, 9.55, 49.76], [3.36, 5.83, 49.02], [1.92, 4.56, 48.99], [-2.82, 10.2, 48.03], [2.23, 4.34, 46.95], [-2.43, 9.92, 46.13], [-3.87, 8.66, 45.98], [-4.02, 11.04, 45.52], [-5.43, 9.76, 45.34], [-1.54, 9.31, 44.6], [-5.17, 9.56, 43.44], [1.94, 4.54, 42.69], [-2.7, 7.83, 42.52], [-2.84, 10.21, 42.02], [-4.25, 8.93, 41.85], [2.86, 3.91, 41.1], [-3.99, 8.73, 39.94], [-5.49, 9.8, 39.19], [3.86, 5.47, 39.02], [-1.66, 9.38, 38.52], [-3.08, 8.1, 38.35], [-4.57, 9.17, 37.6], [-2.82, 7.9, 36.44], [-4.31, 8.97, 35.69], [-3.56, 10.72, 35.53], [2.74, 3.98, 35.07], [3.48, 5.74, 34.96], [-3.42, 8.34, 34.08], [3.79, 5.47, 33.06], [-3.08, 8.1, 32.14], [-2.31, 9.87, 32.0], [-4.62, 9.23, 31.34], [-3.94, 11.02, 31.62], [3.4, 5.86, 30.67]], "largest_force_eV_per_A": 0.049}, "notes_on_the_results": {"warnings": ["r²SCAN all but closes InAs's gap, so its edges are less sure.", "The slab of TiO₂ carries a field, by which its levels are put 0.23 eV lower at the interface than in its middle. The values are less sure for that."]}, "run_times": ["structure search with the learned potential PET-MAD and D3 (210 atoms): 283 s on 16 vCPUs (Intel Xeon).", "r²SCAN+rVV10 potentials and edges of a bulk crystal in our DFT code, 2 runs (2 to 6 atoms): 4 to 7 s each on 16 vCPUs (AMD EPYC, Intel Xeon).", "HSE06 band edges of a bulk crystal in our DFT code, 2 runs (2 to 6 atoms): 6 to 8 s each on 16 vCPUs (AMD EPYC).", "r²SCAN+rVV10 relaxation of a slab in our DFT code, 3 runs (66 to 210 atoms): 52 to 2,042 s each on 16 vCPUs (AMD EPYC, Intel Xeon).", "r²SCAN+rVV10 single point of a slab in our DFT code, 3 runs (66 to 210 atoms): 40 to 338 s each on 16 vCPUs (AMD EPYC)."]}